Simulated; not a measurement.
{"formula": "Li5NAt2", "space_group": "Immm", "property": "effective masses", "method": {"name": "r²SCAN without spin–orbit coupling or phonons, as the bare bands' conductivity masses, averaged over each edge's carriers at 300 K", "program": "The DFT code and BoltzTraP2 26.3.1"}, "notes": ["A carrier's mass is the harmonic mean over directions.", "The distance to the next band is the least at one k-point, among the states within 0.1 eV of the edge.", "Spin–orbit coupling on its heavy atoms can change the masses markedly.", "Coordinates of k are in the reciprocal axes of the conventional cell.", "The remaining notes are on the crystal's structure and ground state.", "Rough estimates, from structures that learned potentials relaxed, put some other structures of this formula higher, and DFT didn't calculate them.", "Nearly all the compounds of At from which the hull is built are copies of like elements' compounds, so a missing competing phase is likelier than usual.", "Spin–orbit coupling, left out unless a result names it, is strong in At. In our r²SCAN tests it raised four astatides' formation energies by 0.2 eV per At atom, lowered KAtF₄'s by as much, and narrowed the astatides' gaps by up to 0.9 eV.", "The gap in r²SCAN is typically 20 to 30% too narrow, by our tests."], "caution": "Some of these results are doubtful; see the notes after them.", "values": {"electron_mass_mₑ": 0.27, "electron_masses_by_direction_mₑ": {"along a": 0.25, "along b": 0.27, "along c": 0.29}, "electron_density_of_states_mass_mₑ": 0.26, "effective_density_of_conduction_states_at_300_K_per_cm3": 3.4e+18, "conduction_bottom_at": "Γ", "distance_to_the_next_conduction_band_eV": 2.29, "hole_mass_mₑ": 4.5, "hole_masses_by_direction_mₑ": {"along c": 2.8, "along a": 3.5, "along b": 29}, "hole_density_of_states_mass_mₑ": 7.6, "effective_density_of_valence_states_at_300_K_per_cm3": 5.3e+20, "valence_top_at": "near k = (0.44, 0, 0)", "distance_to_the_next_valence_band_eV": 0.06}, "structure": {"cell": {"a": 4.15, "b": 6.633, "c": 12.688}, "sites": [["Li", "2a", 0, 0, 0], ["Li", "8l", 0, 0.3013, 0.3911], ["N", "2b", 0, 0.5, 0.5], ["At", "4j", 0.5, 0, 0.3306]], "relaxed_in": "r²SCAN", "starting_structure": "a guess, made by putting other elements into another crystal's structure, with its cell estimated from like compounds, by learned potentials and a fit to DFT's volumes"}, "ground_state": {"method": "r²SCAN", "program": "dft", "energy_above_hull_meV_per_atom": 0, "magnetic_order": "none"}, "notes_on_the_results": {"on_the_method": {"known_error": "We have no test on bands as narrow as its holes', whose masses depend strongly on the functional, and whose real carriers often hop as small polarons."}}, "run_times": {"this_property": ["r²SCAN single point with band energies, 4 runs (8 atoms, 48 k-points): from 3 s (bands at 1 k-point) to 15 s (bands at 59 k-points) on 4 vCPUs, summing to 44 s.", "r²SCAN single point with band energies, 3 runs (8 atoms, 48 k-points): from 4 s (bands at 294 k-points) to 15 s (bands at 320 k-points) on 16 vCPUs, summing to 33 s.", "BoltzTraP2, band interpolation and Boltzmann transport (8 atoms, 4 bands, 460 irreducible k-points): 21 s on 4 vCPUs (Intel Xeon).", "Together these used 13 vCPU-minutes."]}}